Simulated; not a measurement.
{"material": "amorphous Ge₁₇Sb₅Te₆₁.₆Se₁₆.₄", "family": "chalcogenide glasses", "design": {"Ge": 17, "As": 0, "Sb": 5, "Si": 0, "Ga": 0, "chalcogens": {"Te": 79, "Se": 21}}, "nominal_atomic_percent": {"Ge": 17, "Sb": 5, "Te": 61.62, "Se": 16.38}, "method": "One small cell of this glass, which a learned potential quenched from the melt. r²SCAN-D3 in the DFT code relaxed the atoms without spin, in a cell whose volume the potential had set, and HSE06 was run on the result. A gap lies between a cell's highest filled and lowest empty levels at Γ. The gap without tail states leaves about four orbitals per hundred atoms out of each band. The formation energy is from the elements' crystals, with no correction. The quench is many orders of magnitude faster than any real melt's, and the glass has no hydrogen or pores, so a deposited film may be denser or lighter. This composition may crystallise or unmix when it is really melted. In tests r²SCAN-D3 lowered the potential's resting cells by 20 to 75 meV/atom, so the potential's structures are approximate.", "check_against_measurements": "None of these values has been checked against measurements.", "atoms_in_the_cell": {"Ge": 14, "Sb": 4, "Se": 13, "Te": 50}, "shows_crystalline_order": false, "formation_energy_ev_per_atom": 0.003, "r2scan_gap_ev": 0.591, "r2scan_gap_without_tail_states_ev": 1.149, "hse06_gap_ev": 0.903, "hse06_gap_without_tail_states_ev": 1.527, "relaxation": {"converged": true, "steps": 34, "energy_change_ev": -3.767, "largest_force_left_ev_per_angstrom": 0.044}, "structure_from_the_learned_potential": {"cubic_cell_side_angstrom": 14.13, "positions_angstrom": {"Ge": [[1.251, 1.531, 11.627], [8.32, 12.237, 8.783], [4.543, 7.614, 9.749], [13.639, 13.013, 9.196], [4.439, 5.543, 6.729], [5.192, 6.146, 2.428], [2.758, 11.072, 0.935], [8.155, 7.803, 1.592], [3.878, 3.665, 10.037], [14.048, 12.719, 2.415], [4.677, 1.632, 12.707], [2.195, 4.275, 3.164], [7.818, 0.619, 11.29], [5.316, 2.929, 4.552]], "Sb": [[5.532, 9.265, 13.176], [9.075, 4.357, 2.384], [5.988, 0.727, 7.632], [11.751, 2.443, 10.798]], "Se": [[9.071, 12.972, 12.305], [2.585, 0.788, 13.468], [2.426, 8.951, 1.981], [9.82, 6.803, 2.934], [8.242, 2.567, 12.571], [2.455, 1.782, 9.581], [4.977, 11.518, 0.274], [1.018, 4.91, 1.197], [5.484, 0.146, 10.994], [8.117, 11.243, 10.949], [4.369, 3.964, 12.33], [13.556, 14.051, 11.38], [2.294, 12.739, 2.577]], "Te": [[12.072, 10.959, 9.672], [13.339, 1.064, 1.934], [2.624, 5.822, 9.235], [7.809, 7.689, 8.293], [11.236, 0.265, 0.235], [11.246, 4.207, 0.554], [9.226, 9.698, 0.159], [10.725, 6.568, 8.865], [12.904, 11.916, 4.649], [6.726, 5.17, 4.898], [6.832, 6.803, 10.775], [6.033, 11.924, 7.62], [10.15, 7.949, 12.329], [14.107, 8.285, 10.956], [12.73, 7.489, 13.208], [8.14, 9.155, 5.117], [9.839, 4.643, 10.773], [1.065, 2.406, 4.55], [8.923, 4.045, 6.583], [12.901, 2.922, 8.255], [1.176, 11.131, 12.999], [13.153, 11.04, 0.589], [8.056, 12.263, 2.074], [8.738, 11.807, 4.744], [13.94, 3.628, 12.204], [7.123, 5.812, 0.268], [9.433, 0.545, 2.319], [6.233, 8.89, 3.06], [1.97, 12.143, 8.952], [12.845, 0.346, 7.174], [6.092, 3.727, 8.685], [14.005, 6.884, 5.739], [6.679, 1.542, 0.281], [10.721, 3.415, 4.671], [3.824, 9.785, 10.987], [6.884, 0.909, 4.938], [13.441, 6.043, 9.394], [2.343, 12.72, 6.294], [2.961, 6.443, 4.462], [4.348, 3.191, 2.123], [3.293, 2.638, 6.267], [5.146, 8.291, 7.261], [8.786, 0.764, 8.811], [10.354, 11.195, 7.519], [12.951, 5.485, 2.373], [1.026, 8.862, 7.359], [11.465, 8.048, 5.952], [3.537, 7.464, 0.228], [12.045, 9.54, 3.55], [2.502, 10.102, 5.381]]}}, "structure_relaxed_by_dft": {"cubic_cell_side_angstrom": 14.13, "positions_angstrom": {"Ge": [[1.397, 1.464, 11.683], [8.317, 12.195, 8.685], [4.765, 7.774, 9.984], [13.596, 13.052, 8.982], [4.162, 5.408, 6.973], [4.973, 6.104, 1.543], [2.85, 10.984, 0.892], [8.247, 7.504, 1.42], [4.086, 3.784, 10.498], [14.048, 12.563, 2.124], [4.928, 1.322, 13.084], [1.973, 4.303, 3.219], [7.959, 0.744, 11.313], [4.797, 2.716, 4.618]], "Sb": [[5.577, 9.238, 13.284], [9.027, 4.073, 2.549], [5.706, 0.859, 7.963], [11.973, 2.38, 10.888]], "Se": [[9.368, 13.06, 12.015], [2.726, 0.429, 13.386], [2.644, 8.888, 2.004], [9.597, 6.578, 3.187], [8.515, 2.794, 12.367], [2.726, 1.953, 9.782], [5.02, 11.568, 0.221], [0.803, 5.291, 1.407], [5.662, 0.158, 11.1], [8.193, 11.355, 10.919], [4.617, 3.667, 12.786], [13.846, 13.887, 11.235], [2.307, 12.706, 2.44]], "Te": [[12.128, 10.867, 9.31], [13.793, 0.782, 1.058], [2.832, 6.074, 10.563], [7.879, 8.191, 8.151], [11.208, 0.483, 0.302], [11.49, 3.787, 1.184], [9.461, 9.31, 14.074], [11.14, 6.964, 8.432], [12.852, 12.163, 4.436], [6.14, 5.1, 5.017], [7.066, 6.941, 10.798], [5.933, 11.71, 7.744], [10.554, 7.365, 12.465], [0.233, 8.661, 10.989], [13.203, 7.4, 13.176], [8.02, 9.024, 5.298], [9.798, 4.166, 10.545], [0.495, 2.852, 4.787], [8.491, 4.445, 6.608], [13.184, 2.882, 8.401], [1.179, 11.125, 13.053], [13.184, 10.578, 0.683], [8.848, 11.997, 2.378], [7.058, 11.684, 5.173], [14.118, 3.566, 12.354], [7.303, 5.524, 0.086], [9.851, 0.398, 2.75], [6.043, 8.508, 2.303], [2.018, 12.701, 8.466], [12.196, 0.518, 7.428], [6.096, 3.711, 8.832], [14.081, 7.32, 5.38], [6.683, 0.935, 0.72], [10.344, 3.236, 4.989], [4.187, 10.122, 10.851], [6.545, 0.898, 5.137], [13.738, 6.587, 9.171], [2.121, 12.933, 5.757], [3.171, 6.281, 4.422], [3.801, 2.679, 2.255], [2.76, 2.609, 6.351], [5.177, 8.063, 7.382], [8.479, 0.783, 8.666], [10.339, 11.344, 7.27], [12.62, 6.104, 2.316], [1.568, 8.844, 7.099], [11.592, 8.243, 5.912], [3.202, 7.647, 13.925], [11.122, 10.457, 3.186], [2.82, 10.289, 5.133]]}}, "run_times": ["a learned potential's quench at 0.5 K/ps in LAMMPS, 4 melts to a run, 4 runs (399 to 401 atoms): 5,211 to 5,506 s each on 4 vCPUs (AMD EPYC, Intel Xeon).", "a learned potential's quench of 6 small cells in LAMMPS (81 atoms): 187 s on 4 vCPUs (Intel Xeon).", "r²SCAN-D3 relaxation, 6 runs (78 to 81 atoms): 214 to 594 s each on 16 vCPUs (AMD EPYC, Intel Xeon).", "r²SCAN-D3 single point, 6 runs (78 to 81 atoms): 15 to 26 s each on 16 vCPUs (AMD EPYC, Intel Xeon).", "HSE06 single point, 6 runs (78 to 81 atoms): 36 to 61 s each on 16 vCPUs (AMD EPYC)."]}